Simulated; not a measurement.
{"material": "F-43m GaN(110) on P6₃/mmc InGaO₃(10-12)", "family": "junctions of semiconductors and insulators", "design": {"substrate": "InGaO3", "film": "GaN F-43m", "fit": 1}, "method": "One abrupt interface between two stoichiometric slabs in vacuum, at 0 K, with the film strained to the substrate. Indices are on the axes of each space group's standard setting. Each crystal was relaxed beforehand in r²SCAN+rVV10 in VASP. The learned potential PET-MAD ranked its faces and endings, and with D3 chose the arrangement, and but for magnetic metals and some other magnets set the film's thinning and inner displacements and each slab's far face, which DFT holds as they are. r²SCAN+rVV10 in our DFT code (PAW, 480 eV, dipole correction) relaxed up to 6 Å on each side of the interface, and the same atoms of each slab alone, for up to three pairs of endings. The values are those of the pair with the highest work of separation less the cost of its two cuts, which is the potential's less what the bare slabs gain in DFT. Band edges are those of the unstrained bulk crystals in HSE06, plus any spin–orbit shift from r²SCAN in VASP, lined up by the atoms' potentials in each slab's middle, and followed to the interface along any field there.", "check_against_measurements": {"summary": "The valence offsets were compared with published measurements on 103 pairs, whatever face was measured, and the conduction offsets on 40, many of them derived from measured gaps. They were 0.91 and 0.93 eV off (root mean square). Half of the valence offsets were within 0.38 eV, but 19 missed by over 1 eV, and the worst by 3.9 eV. Sorted afterwards, those with a face that is said to be made neutral by a partly filled plane, or with a warning of a field, did no better than predicting no change, and those with a gap of over 6 eV were about 1.2 eV off. The work and the dipole are unchecked. About a fifth of the library was added after this comparison: most of its magnets, ordered alloys and semimetals, every crystal of over 24 atoms, and those with Pr, Nd or a noble gas.", "properties": {"valence offset": {"bar": "missed, with a mean error in a change of 0.92 eV, against a bar of 0.35 and 1.76 for predicting no change", "least_change_taken_as_resolved": "0.95 eV"}, "conduction offset": {"bar": "missed, with a mean error in a change of 0.70 eV, against a bar of 0.35 and 1.42 for predicting no change", "least_change_taken_as_resolved": "0.95 eV"}}}, "known_limit": "Our DFT code often warns that a k-mesh, which is shifted off Γ, lacks the crystal's symmetry. For 107 bulk crystals with that warning, the HSE06 gaps were within 0.1 eV of VASP's. Its effect on the slabs is untested.", "warnings": ["Nothing tests how far the two crystals would react in time, or whether this interface could be grown. Other faces, endings or oxygen contents can give very different values."], "caution": "Some of these results are doubtful; see the notes after them.", "substrate": {"formula": "InGaO3", "space_group": "P6_3/mmc", "lattice_lengths_A": [3.322, 3.322, 12.027], "face": "(10-12)", "cells_in_the_ending": 1, "outer_planes_before_relaxing": "O₂, GaO at 0.9 Å, In₂ at 1.3 Å, GaO at 1.7 Å (the cut goes through a plane of O₄, and leaves it partly filled, with O₂)", "on_the_relaxed_bare_face": "each element's outermost atom lies at a depth of 0.0 Å for O, 0.9 Å for Ga and 1.0 Å for In", "hse06_gap_eV": 3.3, "r2scan_rvv10_gap_without_spin_orbit_coupling_eV": 2.19, "spin_orbit_coupling_included": true, "bare_ionisation_energy_eV": 9.21, "bare_electron_affinity_eV": 5.92}, "film": {"formula": "GaN", "space_group": "F-43m", "lattice_lengths_A": [4.497, 4.497, 4.497], "face": "(110)", "cells_in_the_ending": 1, "outer_planes_before_relaxing": "GaN, GaN at 1.6 Å", "on_the_relaxed_bare_face": "each element's outermost atom lies at a depth of 0.0 Å for N and 0.2 Å for Ga", "note": "The lattice lengths are the unstrained crystal's, and the bare levels the strained film's.", "hse06_gap_eV": 3.0, "r2scan_rvv10_gap_without_spin_orbit_coupling_eV": 2.14, "spin_orbit_coupling_included": true, "bare_ionisation_energy_eV": 6.64, "bare_electron_affinity_eV": 3.63}, "fit": "3 cells of GaN(110) on 1 of InGaO₃(10-12), with [1-10] along [1-210], in 44.3 Å² and 142 atoms; the film is strained by +4.5% and −1.2% in the plane and +0.0% along its normal", "values": {"valence_offset_eV": 1.45, "conduction_offset_eV": 1.16, "work_of_separation_J_per_m2": 2.36, "shortest_distance_across_A": 1.86, "interface_dipole_eV": -1.12, "alignment": "staggered (type II), with the lower conduction edge in InGaO₃ and the higher valence edge in GaN"}, "standard_errors": {}, "definitions": {"valence_offset_eV": "The film's valence edge less the substrate's.", "conduction_offset_eV": "The film's conduction edge less the substrate's.", "work_of_separation_J_per_m2": "The energy to part the interface into two relaxed slabs, with the film still strained.", "shortest_distance_across_A": "The shortest distance between an atom of the substrate and one of the film.", "interface_dipole_eV": "How far joining raises the film's levels against the substrate's, from where a common vacuum level puts them."}, "search": ["the learned potential PET-MAD, with D3's dispersion, relaxed 32 placings, and has a work of separation of 2.29 J/m² for this one", "InGaO₃ ends, before relaxing and in one cell of its face, in O₂, GaO at 0.9 Å, In₂ at 1.3 Å, GaO at 1.7 Å (the cut goes through a plane of O₄, and leaves it partly filled, with O₂)", "GaN ends, before relaxing and in one cell of its face, in GaN, GaN at 1.6 Å"], "other_endings": [], "bonding": "shortest distance across 1.86 Å (Ga–O, the film's atom first); contacts within 1.17 times their covalent radii and 0.7 Å of both atoms' shortest: Ga–O 6.8 per nm² at 1.86–1.88 Å, N–Ga 4.5 per nm² at 2.10–2.16 Å, N–In 2.3 per nm² at 2.20 Å", "structure": {"cell_A": [[3.322, 0.0, 0.0], [0.0, 13.332, 0.0], [0.0, 0.0, 50.4]], "symbols": "O O Ga O In In O Ga O O O O Ga O In In O Ga O O O O Ga O In In O Ga O O O O Ga O In In O Ga O O O O Ga O In In O Ga O O O O Ga O In In O Ga O O O O Ga O In In O Ga O O Ga N Ga N Ga N Ga N Ga N Ga N Ga N Ga N Ga N Ga N Ga N Ga N Ga N Ga N Ga N Ga N Ga N Ga N Ga N Ga N Ga N Ga N Ga N Ga N Ga N Ga N Ga N Ga N Ga N Ga N Ga N Ga N Ga N Ga N Ga N Ga N", "substrate_atoms": 70, "positions_from_the_learned_potential_A": [[1.64, 6.36, 7.01], [1.66, 2.35, 7.29], [0.0, 2.12, 7.95], [3.32, 10.96, 7.78], [3.31, 5.93, 8.05], [1.66, 12.19, 8.43], [3.32, 0.28, 8.61], [0.0, 9.48, 8.9], [3.32, 7.76, 9.47], [0.0, 3.12, 9.59], [1.66, 10.02, 9.66], [1.67, 5.36, 9.57], [1.66, 3.62, 10.39], [1.66, 12.45, 10.58], [1.66, 7.05, 10.84], [0.0, 0.51, 10.87], [1.66, 1.82, 11.28], [1.66, 10.68, 11.44], [1.66, 8.87, 12.13], [1.66, 4.42, 12.17], [0.0, 11.05, 12.23], [3.32, 6.61, 12.17], [3.32, 4.83, 13.04], [0.0, 0.34, 13.06], [0.0, 8.37, 13.47], [1.66, 1.7, 13.47], [3.32, 3.06, 13.88], [0.0, 11.91, 13.9], [0.0, 10.14, 14.75], [0.0, 5.65, 14.77], [1.66, 12.32, 14.77], [1.66, 7.83, 14.79], [1.66, 6.07, 15.63], [1.66, 1.58, 15.66], [1.66, 9.61, 16.07], [0.0, 2.94, 16.07], [1.66, 4.3, 16.48], [1.66, 13.15, 16.5], [1.66, 11.38, 17.34], [1.66, 6.9, 17.36], [0.0, 0.23, 17.36], [3.32, 9.07, 17.39], [3.32, 7.31, 18.23], [0.0, 2.82, 18.25], [0.0, 10.85, 18.66], [1.66, 4.18, 18.66], [3.32, 5.55, 19.07], [0.0, 1.06, 19.09], [3.31, 12.62, 19.9], [0.06, 8.19, 19.92], [1.65, 1.39, 20.03], [1.67, 10.34, 20.04], [1.73, 8.59, 20.79], [1.66, 4.04, 20.8], [1.65, 12.19, 21.22], [0.03, 5.37, 21.18], [1.71, 6.87, 21.6], [1.59, 2.28, 21.77], [1.58, 0.47, 22.69], [1.95, 9.22, 22.9], [3.24, 2.64, 22.54], [3.32, 11.48, 22.42], [0.32, 10.13, 23.7], [3.31, 5.29, 23.22], [3.22, 13.16, 23.92], [2.52, 7.18, 23.56], [0.91, 7.34, 24.78], [3.14, 3.79, 24.24], [1.49, 2.97, 24.64], [1.46, 11.68, 24.5], [3.16, 3.78, 43.19], [1.5, 2.95, 43.39], [1.5, 6.21, 41.86], [3.16, 5.15, 41.83], [3.16, 4.0, 40.21], [1.5, 2.91, 40.24], [1.5, 6.23, 38.65], [3.16, 5.14, 38.64], [3.16, 4.01, 37.06], [1.5, 2.92, 37.06], [1.5, 6.23, 35.47], [3.16, 5.14, 35.47], [3.16, 4.01, 33.88], [1.5, 2.92, 33.88], [1.5, 6.23, 32.29], [3.16, 5.14, 32.29], [3.16, 4.02, 30.71], [1.5, 2.93, 30.73], [1.51, 6.26, 29.12], [3.16, 5.16, 29.14], [3.09, 3.95, 27.59], [1.44, 2.88, 27.63], [1.31, 6.03, 26.08], [3.0, 4.99, 25.99], [3.16, 12.66, 43.19], [1.5, 11.84, 43.39], [1.5, 1.76, 41.86], [3.16, 0.71, 41.83], [3.16, 12.89, 40.21], [1.5, 11.8, 40.24], [1.5, 1.78, 38.65], [3.16, 0.7, 38.64], [3.16, 12.89, 37.06], [1.5, 11.81, 37.06], [1.5, 1.78, 35.47], [3.16, 0.7, 35.47], [3.16, 12.89, 33.88], [1.5, 11.81, 33.88], [1.5, 1.78, 32.29], [3.16, 0.7, 32.29], [3.15, 12.87, 30.71], [1.49, 11.79, 30.71], [1.48, 1.76, 29.19], [3.15, 0.7, 29.15], [3.18, 12.94, 27.53], [1.52, 11.89, 27.6], [1.49, 1.77, 26.06], [3.15, 0.74, 25.92], [3.16, 8.22, 43.19], [1.5, 7.4, 43.39], [1.5, 10.65, 41.86], [3.16, 9.6, 41.83], [3.16, 8.44, 40.21], [1.5, 7.35, 40.24], [1.5, 10.67, 38.65], [3.16, 9.59, 38.64], [3.16, 8.45, 37.06], [1.5, 7.36, 37.06], [1.5, 10.67, 35.47], [3.16, 9.59, 35.47], [3.16, 8.45, 33.88], [1.5, 7.36, 33.88], [1.5, 10.67, 32.29], [3.16, 9.59, 32.29], [3.16, 8.46, 30.66], [1.5, 7.38, 30.71], [1.5, 10.66, 29.11], [3.16, 9.57, 29.03], [3.19, 8.44, 27.34], [1.51, 7.36, 27.51], [1.61, 10.74, 26.09], [3.25, 9.76, 25.81]], "relaxed_positions_A": [[1.64, 6.36, 7.01], [1.66, 2.35, 7.29], [0.0, 2.12, 7.95], [3.32, 10.96, 7.78], [3.31, 5.93, 8.05], [1.66, 12.19, 8.43], [3.32, 0.28, 8.61], [0.0, 9.48, 8.9], [3.32, 7.76, 9.47], [0.0, 3.12, 9.59], [1.66, 10.02, 9.66], [1.67, 5.36, 9.57], [1.66, 3.62, 10.39], [1.66, 12.45, 10.58], [1.66, 7.05, 10.84], [0.0, 0.51, 10.87], [1.66, 1.82, 11.28], [1.66, 10.68, 11.44], [1.66, 8.87, 12.13], [1.66, 4.42, 12.17], [0.0, 11.05, 12.23], [3.32, 6.61, 12.17], [3.32, 4.83, 13.04], [0.0, 0.34, 13.06], [0.0, 8.37, 13.47], [1.66, 1.7, 13.47], [3.32, 3.06, 13.88], [0.0, 11.91, 13.9], [0.0, 10.14, 14.75], [0.0, 5.65, 14.77], [1.66, 12.32, 14.77], [1.66, 7.83, 14.79], [1.66, 6.07, 15.63], [1.66, 1.58, 15.66], [1.66, 9.61, 16.07], [0.0, 2.94, 16.07], [1.66, 4.3, 16.48], [1.66, 13.15, 16.5], [1.66, 11.38, 17.34], [1.66, 6.9, 17.36], [0.0, 0.23, 17.36], [3.32, 9.07, 17.39], [3.32, 7.31, 18.23], [0.0, 2.82, 18.25], [0.0, 10.85, 18.66], [1.66, 4.18, 18.66], [3.32, 5.55, 19.07], [0.0, 1.06, 19.09], [3.31, 12.62, 19.9], [0.05, 8.19, 19.92], [1.65, 1.4, 20.02], [1.67, 10.33, 20.04], [1.72, 8.59, 20.8], [1.66, 4.03, 20.8], [1.65, 12.17, 21.22], [0.03, 5.36, 21.19], [1.69, 6.87, 21.6], [1.59, 2.27, 21.77], [1.59, 0.46, 22.68], [1.94, 9.22, 22.89], [3.25, 2.64, 22.54], [3.32, 11.47, 22.41], [0.33, 10.14, 23.7], [3.27, 5.28, 23.22], [3.22, 13.16, 23.92], [2.54, 7.19, 23.55], [0.93, 7.33, 24.77], [3.15, 3.8, 24.26], [1.49, 2.97, 24.64], [1.47, 11.68, 24.51], [3.16, 3.78, 43.19], [1.5, 2.95, 43.39], [1.5, 6.21, 41.86], [3.16, 5.15, 41.83], [3.16, 4.0, 40.21], [1.5, 2.91, 40.23], [1.5, 6.23, 38.64], [3.16, 5.14, 38.64], [3.16, 4.01, 37.05], [1.5, 2.92, 37.05], [1.5, 6.23, 35.46], [3.16, 5.14, 35.46], [3.16, 4.01, 33.87], [1.5, 2.92, 33.87], [1.5, 6.23, 32.28], [3.16, 5.14, 32.28], [3.16, 4.02, 30.71], [1.5, 2.94, 30.73], [1.51, 6.26, 29.12], [3.16, 5.16, 29.13], [3.09, 3.95, 27.59], [1.44, 2.89, 27.63], [1.32, 6.03, 26.08], [3.01, 5.0, 25.98], [3.16, 12.67, 43.19], [1.5, 11.84, 43.39], [1.5, 1.77, 41.86], [3.16, 0.71, 41.83], [3.16, 12.89, 40.21], [1.5, 11.8, 40.23], [1.5, 1.79, 38.64], [3.16, 0.7, 38.64], [3.16, 12.9, 37.05], [1.5, 11.81, 37.05], [1.5, 1.79, 35.46], [3.16, 0.7, 35.46], [3.16, 12.9, 33.87], [1.5, 11.81, 33.87], [1.5, 1.79, 32.28], [3.16, 0.7, 32.28], [3.16, 12.87, 30.71], [1.5, 11.79, 30.7], [1.49, 1.76, 29.19], [3.15, 0.7, 29.14], [3.18, 12.94, 27.53], [1.53, 11.89, 27.6], [1.49, 1.77, 26.06], [3.16, 0.75, 25.91], [3.16, 8.22, 43.19], [1.5, 7.4, 43.39], [1.5, 10.65, 41.86], [3.16, 9.6, 41.83], [3.16, 8.44, 40.21], [1.5, 7.36, 40.23], [1.5, 10.67, 38.64], [3.16, 9.59, 38.64], [3.16, 8.45, 37.05], [1.5, 7.37, 37.05], [1.5, 10.67, 35.46], [3.16, 9.59, 35.46], [3.16, 8.45, 33.87], [1.5, 7.37, 33.87], [1.5, 10.67, 32.28], [3.16, 9.59, 32.28], [3.16, 8.47, 30.66], [1.5, 7.39, 30.7], [1.51, 10.66, 29.11], [3.17, 9.57, 29.02], [3.19, 8.44, 27.34], [1.52, 7.36, 27.5], [1.61, 10.73, 26.09], [3.26, 9.76, 25.8]], "largest_force_eV_per_A": 0.073}, "notes_on_the_results": {"warnings": ["Alone, the slab of InGaO₃ has states deep in its gap, as a face that isn't fully reconstructed does. Its bare levels, the dipole and the work may therefore be far from a real surface's, and so may the line-up where the crystals hardly bond.", "The joined cell has rearranged, moving an atom of O in InGaO₃ by 1.3 Å, and another search could end elsewhere."]}, "run_times": ["structure search with the learned potential PET-MAD and D3 (142 atoms): 304 s on 16 vCPUs (Intel Xeon).", "r²SCAN+rVV10 potentials and edges of a bulk crystal in our DFT code, 2 runs (2 to 10 atoms): 6 s each on 16 vCPUs (AMD EPYC).", "HSE06 band edges of a bulk crystal in our DFT code, 2 runs (2 to 10 atoms): 4 to 8 s each on 16 vCPUs (AMD EPYC).", "r²SCAN+rVV10 relaxation of a slab in our DFT code, 3 runs (70 to 142 atoms): 77 to 249 s each on 16 vCPUs (AMD EPYC, Intel Xeon).", "r²SCAN+rVV10 single point of a slab in our DFT code, 3 runs (70 to 142 atoms): 29 to 134 s each on 16 vCPUs (AMD EPYC)."]}